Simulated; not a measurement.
{"series": "Pairs of F on a site of N with a defect on a site of N in wurtzite GaN, at the charge +3", "what_changes": "the partner", "about": "These values are gathered from the members' own records, and the series may have further members that aren't given here. A pair of members is compared in the methods that have both. The methods disagree on it if two put it in opposite orders, each by more than any stated margin, and it's otherwise too close to tell if one is within that margin. Signs are counted likewise. A percentage is null where the mean size is within the margin. Agreement between methods doesn't show that they're right.", "quantities": [{"quantity": "the relaxation volume with the Fermi level tied to the conduction band's edge, in Å³", "methods_and_checks": ["Plane-wave PAW DFT, from supercells' stresses, with each method on its own lattice. Against measurements, and as a share of their mean size, HSE06 missed the volumes of 12 dopants in Si, Ge, GaAs and diamond by 20% on average, the pressure shifts of 16 levels in Si, Ge, GaAs and InP by 19%, and the traceless dipoles of 6 defects in Si and diamond by 26%, with every clear sign right. Most of those levels' shifts are largely the band's own. No other host was checked, and so no oxide or nitride."], "members": [{"member": "O on a site of N", "note": "In the search this pair lay above its separated parts at every Fermi level, so it isn't bound, and would last only while they can't move.", "HSE06": 27.4, "DD-r²SCAN": 26.3, "r²SCAN": 26.4}, {"member": "S on a site of N", "note": "In the search this pair lay above its separated parts at every Fermi level, so it isn't bound, and would last only while they can't move.", "HSE06": 39.2, "DD-r²SCAN": 38.1, "r²SCAN": 38.3}], "agreement": {"margin": 0.7, "all methods": {"on_each_member's_sign": {"agree": 2, "disagree": 0}, "on_each_pair's_order": {"agree": 1, "disagree": 0}}, "DD-r²SCAN against HSE06": {"on_each_member's_sign": {"agree": 2, "disagree": 0}, "on_each_pair's_order": {"agree": 1, "disagree": 0}, "mean_difference": -1.1, "mean_absolute_difference_as_percent_of_the_mean_size": 3.3, "mean_absolute_difference_in_changes_between_members_as_percent_of_their_mean_size": 0.0}, "r²SCAN against HSE06": {"on_each_member's_sign": {"agree": 2, "disagree": 0}, "on_each_pair's_order": {"agree": 1, "disagree": 0}, "mean_difference": -0.95, "mean_absolute_difference_as_percent_of_the_mean_size": 2.9, "mean_absolute_difference_in_changes_between_members_as_percent_of_their_mean_size": 0.8}}}]}